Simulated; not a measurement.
{"material": "Fm-3m HfC(100) on Fm-3m ScN(100)", "family": "metals on semiconductors and insulators", "design": {"substrate": "ScN", "film": "HfC", "fit": 1}, "method": "One abrupt interface between two stoichiometric slabs in vacuum, at 0 K, with the film strained to the substrate. Indices are on the axes of each space group's standard setting. Each crystal was relaxed beforehand in r²SCAN+rVV10 in VASP. The learned potential PET-MAD ranked its faces and endings, and with D3 chose the arrangement, and but for magnetic metals and some other magnets set the film's thinning and inner displacements and each slab's far face, which DFT holds as they are. r²SCAN+rVV10 in our DFT code (PAW, 480 eV, dipole correction) relaxed up to 6 Å on each side of the interface, and the same atoms of each slab alone, for up to three pairs of endings. The values are those of the pair with the highest work of separation less the cost of its two cuts, which is the potential's less what the bare slabs gain in DFT. Band edges are those of the unstrained bulk crystals in HSE06, plus any spin–orbit shift from r²SCAN in VASP, lined up by the atoms' potentials in each slab's middle, and followed to the interface along any field there.", "check_against_measurements": {"summary": "The barriers were compared with published measurements on 249 pairs, whatever face was measured and with a pair's two barriers related by its measured gap, and were 0.45 eV off for electrons and 0.53 for holes (root mean square), with the largest misses on wide gaps. Their differences between two substrates under one metal beat predicting none, though for electrons only narrowly without the gaps of over 5 eV, but those between two metals on one substrate didn't: they were 0.44 eV off against 0.38, though 70% of those measured at 0.2 eV or more had the right sign. The works were compared with those of 62 pairs, mostly from liquid drops on ceramics or glass and then raised by 28% (the median by which the solid metals' calculated surface energies exceed their liquids' measured surface tensions), and were 0.76 J/m² too high on average, most of all on nitrides, SiC and diamond, and their differences were worse than predicting none (1.04 against 0.54 J/m²). The dipole is unchecked. Where two metals' barriers were calculated to differ by 0.65 eV or more, the measured difference was typically a third of that, so a ranking of metals is the calculation's, and may not hold in real contacts. The 25 electron barriers that were calculated at 0.6 eV or less, with 1.5 eV or more for holes, were 0.5 eV too low on average. About a fifth of the library was added after this comparison: most of its magnets, ordered alloys and semimetals, every crystal of over 24 atoms, and those with Pr, Nd or a noble gas. Eleven electron barriers with those metals, seven of them Cr's, were then 0.77 eV off, or 0.43 without Cr on BN, which was 2.2 eV too low. Three more were stopped unfinished.", "properties": {"electron barrier": {"bar": "missed, with an error in a change of substrate of 0.63 eV, against a bar of 0.40 and 1.31 for predicting no change", "least_change_taken_as_resolved": "0.65 eV"}, "hole barrier": {"bar": "missed, with an error in a change of substrate of 0.80 eV, against a bar of 0.40 and 1.71 for predicting no change", "least_change_taken_as_resolved": "0.8 eV"}}, "failed": {"a barrier's change between two metals on one substrate": "an error of 0.44 eV, against a bar of 0.40 and 0.38 for predicting no change", "work of separation": "an error in a change of 1.04 J/m², against a bar of 0.45 and 0.54 for predicting no change"}}, "warnings": ["Nothing tests how far the two crystals would react in time, or whether this interface could be grown. Other faces, endings or oxygen contents can give very different values."], "caution": "Some of these results are doubtful; see the notes after them.", "substrate": {"formula": "ScN", "space_group": "Fm-3m", "lattice_lengths_A": [4.503, 4.503, 4.503], "face": "(100)", "cells_in_the_ending": 1, "outer_planes_before_relaxing": "ScN, ScN at 2.3 Å", "on_the_relaxed_bare_face": "each element's outermost atom lies at a depth of 0.0 Å for N and 0.0 Å for Sc", "hse06_gap_eV": 0.92, "r2scan_rvv10_gap_without_spin_orbit_coupling_eV": 0.32, "spin_orbit_coupling_included": false, "bare_ionisation_energy_eV": 4.14, "bare_electron_affinity_eV": 3.22}, "film": {"formula": "HfC", "space_group": "Fm-3m", "lattice_lengths_A": [4.632, 4.632, 4.632], "face": "(100)", "cells_in_the_ending": 1, "outer_planes_before_relaxing": "HfC, HfC at 2.3 Å", "on_the_relaxed_bare_face": "each element's outermost atom lies at a depth of 0.0 Å for C and 0.1 Å for Hf", "note": "The lattice lengths are the unstrained crystal's, and the bare levels the strained film's.", "bare_work_function_eV": 4.08}, "fit": "1 cell of HfC(100) on 1 of ScN(100), with [01-1] along [011], in 10.1 Å² and 30 atoms; the film is strained by −2.8% and −2.8% in the plane and +1.0% along its normal", "values": {"electron_barrier_eV": 0.13, "hole_barrier_eV": 0.8, "work_of_separation_J_per_m2": 3.58, "shortest_distance_across_A": 2.26, "interface_dipole_eV": 0.74}, "standard_errors": {"electron_barrier_eV": 0.2, "hole_barrier_eV": 0.2, "interface_dipole_eV": 0.2}, "definitions": {"electron_barrier_eV": "The substrate's conduction edge less the Fermi level.", "hole_barrier_eV": "The Fermi level less the substrate's valence edge.", "work_of_separation_J_per_m2": "The energy to part the interface into two relaxed slabs, with the film still strained.", "shortest_distance_across_A": "The shortest distance between an atom of the substrate and one of the film.", "interface_dipole_eV": "How far joining raises the film's levels against the substrate's, from where a common vacuum level puts them.", "standard_errors": "Rough allowances for tied endings, a field in a slab, charge in r²SCAN's bands or a semimetal's gap on the k-mesh. They aren't statistical, and leave out the method's own error."}, "search": ["the learned potential PET-MAD, with D3's dispersion, relaxed 32 placings, and has a work of separation of 3.84 J/m² for this one", "ScN ends, before relaxing and in one cell of its face, in ScN, ScN at 2.3 Å", "HfC ends, before relaxing and in one cell of its face, in HfC, HfC at 2.3 Å"], "other_endings": [], "bonding": "shortest distance across 2.26 Å (Hf–N, the film's atom first); contacts within 1.17 times their covalent radii and 0.7 Å of both atoms' shortest: Hf–N 9.9 per nm² at 2.26 Å, C–Sc 9.9 per nm² at 2.32 Å", "structure": {"cell_A": [[3.184, 0.0, 0.0], [0.0, 3.184, 0.0], [0.0, 0.0, 44.8]], "symbols": "Sc N Sc N Sc N Sc N Sc N Sc N Sc N Sc N Sc N Sc N Hf C Hf C Hf C Hf C Hf C", "substrate_atoms": 20, "positions_from_the_learned_potential_A": [[1.59, 1.59, 6.57], [0.0, 3.18, 6.54], [0.0, 0.0, 8.75], [1.59, 1.59, 8.73], [1.59, 1.59, 10.96], [0.0, 0.0, 10.96], [0.0, 0.0, 13.22], [1.59, 1.59, 13.22], [1.59, 1.59, 15.47], [0.0, 0.0, 15.47], [0.0, 3.18, 17.72], [1.59, 1.59, 17.72], [1.59, 1.59, 19.97], [0.0, 3.18, 19.97], [3.18, 3.18, 22.19], [1.59, 1.59, 22.19], [1.59, 1.59, 24.41], [3.18, 0.0, 24.41], [0.0, 0.0, 26.62], [1.59, 1.59, 26.65], [1.59, 1.59, 38.16], [0.0, 3.18, 38.26], [0.0, 0.0, 35.88], [1.59, 1.59, 35.94], [1.59, 1.59, 33.58], [0.0, 3.18, 33.58], [0.0, 0.0, 31.25], [1.59, 1.59, 31.25], [1.59, 1.59, 28.91], [0.0, 3.18, 28.93]], "relaxed_positions_A": [[1.59, 1.59, 6.57], [0.0, 3.18, 6.54], [0.0, 0.0, 8.75], [1.59, 1.59, 8.73], [1.59, 1.59, 10.96], [0.0, 0.0, 10.96], [0.0, 0.0, 13.22], [1.59, 1.59, 13.22], [1.59, 1.59, 15.47], [0.0, 0.0, 15.47], [0.0, 3.18, 17.72], [1.59, 1.59, 17.72], [1.59, 1.59, 19.97], [0.0, 3.18, 19.97], [3.18, 3.18, 22.2], [1.59, 1.59, 22.21], [1.59, 1.59, 24.44], [3.18, 0.0, 24.44], [0.0, 0.0, 26.67], [1.59, 1.59, 26.7], [1.59, 1.59, 38.25], [-0.0, 3.18, 38.34], [0.0, 0.0, 35.96], [1.59, 1.59, 36.02], [1.59, 1.59, 33.67], [0.0, 3.18, 33.67], [0.0, 0.0, 31.32], [1.59, 1.59, 31.33], [1.59, 1.59, 28.96], [0.0, 3.18, 28.98]], "largest_force_eV_per_A": 0.013}, "notes_on_the_results": {"known_limit": "Against measurements of liquid metals on crystals with a gap, this method's works of separation did worse than predicting no change. They are those of ideal, clean faces, and can be many times the measured ones, above all on diamond, SiC and nitrides. Our DFT code often warns that a k-mesh, which is shifted off Γ, lacks the crystal's symmetry. For 107 bulk crystals with that warning, the HSE06 gaps were within 0.1 eV of VASP's. Its effect on the slabs is untested. ", "warnings": ["The Fermi level has reached r²SCAN's own conduction band, whose carriers hold it back, so the barriers are less sure. The edges are read just behind the relaxed atoms."]}, "run_times": ["structure search with the learned potential PET-MAD and D3 (30 atoms): 103 s on 16 vCPUs (AMD EPYC).", "r²SCAN+rVV10 potentials and edges of a bulk crystal in our DFT code (2 atoms): 3 s on 16 vCPUs (AMD EPYC).", "HSE06 band edges of a bulk crystal in our DFT code (2 atoms): 4 s on 16 vCPUs (AMD EPYC).", "r²SCAN+rVV10 relaxation of a slab in our DFT code, 3 runs (10 to 30 atoms): 27 to 75 s each on 16 vCPUs (Intel Xeon).", "r²SCAN+rVV10 single point of a slab in our DFT code, 3 runs (10 to 30 atoms): 12 to 86 s each on 16 vCPUs (Intel Xeon)."]}